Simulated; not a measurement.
{"reaction": "Ir(acac)(CO)2 + N2H4 → Ir(NH2NH)(CO)2 + Hacac", "what": "Protolysis in the gas: the NH2NH of N2H4 takes the place of acac on Ir, and that leaves with its H.", "abbreviations": {"Hacac": "acetylacetone (enol), C5H8O2", "acac": "acetylacetonate, C5H7O2"}, "about": "One reaction of two uncharged molecules in the gas. The first is a precursor for atomic layer or chemical vapour deposition, a fragment of one or the product of its earlier exchanges, and the other a co-reactant, etchant, by-product or radical that it may meet. Such reactions run where doses overlap, and are only analogues of those on a surface. The reaction was listed by rule, so the same pair may react faster in another way, and its molecules may never have been made. Each is taken as a monomer, though some, such as BH3 and many of Al's, dimerise. Formulas show which atoms are joined, and no multiple bonds.", "method": {"program": "PySCF 2.15.1, in Gaussian basis sets with density fitting. Elements beyond Kr have scalar-relativistic core potentials, and lighter ones no relativity.", "search": "The learned potential OrbMol-v2 searched each molecule's shapes, conformers and spins. It sought the path from random guesses with the bonds half made, and by drawing the free molecules together, and followed each saddle down on both sides. Isomers of one complex are taken to interconvert freely.", "structures": "The lowest few forms of each molecule and the lowest path's saddles were relaxed in ωB97X-D3(BJ), in def2-TZVP with def2-SVP on C and H. So were that path's intermediates, and the reactants' complex and the deepest one where the potential binds them by over 34 kJ/mol, in one whole spin. That functional also gave the harmonic vibrations (by finite differences), the dipoles, the Mayer bond orders and the Hirshfeld charges, whose free atoms are spherical, spin-restricted Hartree–Fock ones.", "energies": "Single points on those structures in def2-TZVPD, with no counterpoise correction. ωB97M-V is the main method, and each molecule has the spin that is lowest in it. Open shells are unrestricted, and so is a singlet saddle, pair's complex or molecule with a partly filled d shell, where ωB97X-D3(BJ) finds that lower. Those states were tested for stability only in that functional, from which the others start. The d⁰ molecules of Cr, Ru and Os were tested too, unless a doubt says otherwise, but are taken as open shells only where all four functionals prefer that by 8 kJ/mol or more, since exact exchange favours it. Other singlet molecules are restricted and untested. r²SCAN has no exact exchange, and usually puts barriers too low. Spin–orbit coupling is left out, but for the levels of free O, OH and halogen atoms, which are from separate first-order PBE0 runs in our DFT code.", "thermal_terms": "Ideal gases at 1 bar, of rigid rotors with unscaled harmonic vibrations, each in one conformer. The entropy of modes under about 100 cm⁻¹ is damped by Grimme's formula. All the methods share these terms.", "rates": "Transition-state theory from the free reactants over each saddle, with Eckart's tunnelling. That is in series with their meeting, as hard spheres 5 Å across, and with the products' parting, by detailed balance with such a meeting (or for a single product, with its falling apart at kT/h). They're forward rates, in the limit of high pressure, with any complex in a steady state. An error of 10 kJ/mol changes one eightfold at 300 °C. The shared entropies' error can be tenfold too, and isn't in the spread."}, "known_errors": ["Against measurements on small molecules, ωB97M-V missed three of our five marks. Its reaction enthalpies are off by 7 kJ/mol on average (8%) in 27 cases with no transition metal, which passed, and by 20 (24%) in 14 with one, which missed. Its 16 rates of abstraction are off threefold on average, which passed. Its 12 other rates are off twentyfold, and their changes between like cases by 106%, which missed. The worst are its only two of transition metals: Ti(NMe2)4 with NH3 is ten million times too slow, for no known reason, and Fe(CO)4 with H2, which changes spin, 20,000 times too fast. Its 20 activation energies are off by 7 kJ/mol (42%), which missed. In that order CCSD(T), which lacks that Ti case, is off by 6%, 16%, elevenfold, eightfold and 21%. Four more cases have no calculated rate. Nearly all the rates are of silanes and germanes, and none is of Mo, W, Ru, Rh or Ir, nor of an exchange between centres, a silylation, an addition to an oxo or a transfer of O.", "In 47 random cases with a rate, most of them small, a separate search from other random starts gave one over ten times higher in 1 (2%), by 300,000 times, and over ten times lower in 2.", "DFT refines only the potential's lowest saddle for a stage, unless that fails. "], "molecules": {"Ir(acac)(CO)2": {"spin": "singlet", "reacting_bonds": ["Ir–O 2.04 Å, order 0.47; summed over that group's 2 donor atoms, 0.94"], "charges_e": ["Ir +0.09"], "dipole_D": 4.24, "symmetry_number": 2}, "N2H4": {"spin": "singlet", "reacting_bonds": ["H–N 1.02 Å, order 0.99"], "dipole_D": 2.04, "symmetry_number": 2}, "Ir(NH2NH)(CO)2": {"spin": "singlet", "reacting_bonds": ["Ir–N 2.03 Å, order 0.73; summed over that group's 2 donor atoms, 1.27"], "charges_e": ["Ir +0.01"], "dipole_D": 4.49, "symmetry_number": 1}, "Hacac": {"spin": "singlet", "reacting_bonds": ["H–O 1.01 Å, order 0.86"], "dipole_D": 3.23, "symmetry_number": 1}}, "reaction_enthalpy_at_298_K_kJ_mol": {"ωB97M-V": 76.5, "PW6B95-D3(BJ)": 73.0, "PBE0-D3(BJ)": 68.0, "r²SCAN-D4": 69.6, "range": "8.5 kJ/mol, 12% of their mean size", "signs": "agree"}, "of_which_zero_point_kJ_mol": -0.1, "reaction_entropy_at_298_K_J_mol_K": 28.1, "ωB97M-V_reaction_free_energy_at_1_bar_kJ_mol": {"100 °C": 65.6, "200 °C": 62.1, "300 °C": 58.6, "400 °C": 54.9}, "paths": [{"whole_spin": "singlet", "tries": 248, "path": "The lowest found. A lower one may exist.", "stages": [{"imaginary_mode_cm-1": "109i", "enthalpy_over_the_free_reactants_at_298_K_kJ_mol": {"ωB97M-V": 84.7, "PW6B95-D3(BJ)": 87.2, "PBE0-D3(BJ)": 79.2, "r²SCAN-D4": 74.1, "range": "13.1 kJ/mol, 16% of their mean size", "signs": "agree"}, "of_which_zero_point_kJ_mol": 0.2, "entropy_at_298_K_J_mol_K": -161.9, "parting": ["Ir–O 2.08 Å, order 0.34", "H–N 2.34 Å, order 0.07"], "forming": ["Ir–N 2.02 Å, order 0.72; summed over that group's 2 donor atoms, 0.75", "H–O 0.99 Å, order 0.82"], "other_bonds_between_the_two": ["Ir–H 2.23 Å, order 0.18"], "charge_on_the_first_reactants_atoms_e": 0.06, "structure_Å": "Ir 0.00 0.00 0.00; C -0.75 -3.98 1.48; H -1.32 -4.57 2.20; H -1.01 -4.27 0.45; H 0.33 -4.19 1.62; C -0.92 -2.50 1.66; O -0.82 -1.81 0.61; C -1.23 -2.04 2.98; H -1.34 -2.84 3.72; C -1.52 -0.79 3.47; C -2.02 -0.61 4.87; H -1.33 0.05 5.42; H -3.00 -0.09 4.84; H -2.13 -1.56 5.40; O -1.45 0.37 2.84; C -1.37 0.20 -1.28; O -2.21 0.31 -2.05; C 0.78 1.57 -0.50; O 1.29 2.56 -0.79; N 1.30 -0.26 1.52; H 2.02 0.44 1.68; H -0.92 0.32 2.01; N 1.79 -1.57 1.81; H 2.66 -1.75 1.30; H 2.00 -1.63 2.80"}], "lowest_complexes_found": [{"what": "the products' complex", "enthalpy_over_the_free_reactants_at_298_K_kJ_mol": {"ωB97M-V": 37.0, "PW6B95-D3(BJ)": 35.3, "PBE0-D3(BJ)": 28.1, "r²SCAN-D4": 29.2, "range": "8.9 kJ/mol, 27% of their mean size", "signs": "agree"}, "entropy_at_298_K_J_mol_K": -149.9, "parting": ["Ir–O 3.75 Å, order 0.00", "H–N 4.18 Å, order 0.00"], "forming": ["Ir–N 2.03 Å, order 0.72; summed over that group's 2 donor atoms, 1.29", "H–O 1.01 Å, order 0.85"], "other_bonds_between_the_two": ["O–H 1.60 Å, order 0.16"], "charge_on_the_first_reactants_atoms_e": -0.17}]}], "rates": {"°C": [100, 200, 300, 400], "log10_rate_constant_cm3_per_molecule_and_s": {"ωB97M-V": [-26.8, -24.1, -22.4, -21.1], "PW6B95-D3(BJ)": [-27.1, -24.4, -22.6, -21.3], "PBE0-D3(BJ)": [-26.0, -23.5, -21.9, -20.7], "r²SCAN-D4": [-25.3, -23.0, -21.4, -20.3], "range": [1.8, 1.4, 1.2, 1.0]}, "ωB97M-V_log10_chance_per_collision": [-17.4, -14.8, -13.1, -11.8], "ωB97M-V_limited_at_300_°C_by": "a saddle", "ωB97M-V_tunnelling_factor_at_the_highest_saddle": [1.0, 1.0, 1.0, 1.0]}, "run_times": ["search over shapes, conformers and spins, with the learned potential OrbMol-v2, 4 runs (6 to 19 atoms): 16 to 107 s each on 4 vCPUs (AMD EPYC).", "ωB97X-D3(BJ) relaxations and vibrations, and single points in four functionals, in PySCF (19 atoms): 1,615 s on 16 vCPUs (AMD EPYC).", "ωB97X-D3(BJ) relaxations and vibrations, and single points in four functionals, in PySCF (6 atoms): 35 s on 4 vCPUs (AMD EPYC).", "ωB97X-D3(BJ) relaxations and vibrations, and single points in four functionals, in PySCF, 2 runs (10 to 15 atoms): 399 to 642 s each on 8 vCPUs (AMD EPYC, Intel Xeon).", "search for a reaction's path, with the learned potential OrbMol-v2, 3 runs (25 atoms): 690 to 1,720 s each on 16 vCPUs (AMD EPYC, Intel Xeon).", "ωB97X-D3(BJ) saddle search and vibrations, and single points in four functionals, in PySCF (25 atoms): 3,004 s on 16 vCPUs (AMD EPYC).", "ωB97X-D3(BJ) relaxation of a complex, its vibrations, and single points in four functionals, in PySCF (25 atoms): 4,351 s on 16 vCPUs (AMD EPYC)."]}